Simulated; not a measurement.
{"series": "Adsorption of the compounds MCl5 on Ru(0001), with a quarter layer of O in hcp hollows (2×2)", "what_changes": "the central atom M", "about": "These values are gathered from the members' own records, and the series may have further members that aren't given here. A pair of members is compared in the methods that have both. The methods disagree on it if two put it in opposite orders, each by more than any stated margin, and it's otherwise too close to tell if one is within that margin. Signs are counted likewise. A percentage is null where the mean size is within the margin. Agreement between methods doesn't show that they're right.", "quantities": [{"quantity": "adsorption energy, in eV", "methods_and_checks": ["Plane-wave PAW DFT, with one adsorbate in a periodic slab's cell. A learned potential proposed the poses, r²SCAN+rVV10 relaxed the best, and the other functionals took its lowest structure, which they relaxed again on metals and left as it was elsewhere, so another form may be lower in them. Each value is for the lowest structure found in which the adsorbate stays whole, counted from the clean slab and the free adsorbate, and is negative for binding. A member that reacted in every start, or in effect in its lowest structure, is missing. Reactions weren't searched for and no barrier was calculated, so a member with no remark on a lower product may be only metastable too. Members can also differ in their cell, as each one's coverage shows, and unlike surfaces in their slab's thickness and in how fully they're ended."], "members": [{"member": "NbCl5", "note": "1.0 per nm²; Nb bonded to the surface's O at 2.04 Å; its class is unchecked against measurements", "r²SCAN+rVV10": -3.39, "rev-vdW-DF2": -2.94, "vdW-DF2": -1.92}, {"member": "MoCl5", "note": "1.0 per nm²; Mo bonded to the surface's O at 2.06 Å; the search also met a lower product of a reaction, at -5.03 eV in r²SCAN+rVV10; its class is unchecked against measurements", "r²SCAN+rVV10": -4.25, "rev-vdW-DF2": -3.67, "vdW-DF2": -2.62}, {"member": "TaCl5", "note": "1.0 per nm²; Ta bonded to the surface's O at 2.01 Å; its class is unchecked against measurements", "r²SCAN+rVV10": -3.1, "rev-vdW-DF2": -2.67, "vdW-DF2": -1.66}, {"member": "WCl5", "note": "1.0 per nm²; W bonded to the surface's O at 2.01 Å; its class is unchecked against measurements", "r²SCAN+rVV10": -3.75, "rev-vdW-DF2": -3.39, "vdW-DF2": -2.21}], "agreement": {"margin": 0.05, "all methods": {"on_each_member's_sign": {"agree": 4, "disagree": 0}, "on_each_pair's_order": {"agree": 6, "disagree": 0}}, "rev-vdW-DF2 against r²SCAN+rVV10": {"on_each_member's_sign": {"agree": 4, "disagree": 0}, "on_each_pair's_order": {"agree": 6, "disagree": 0}, "mean_difference": 0.455, "mean_absolute_difference_as_percent_of_the_mean_size": 12.6, "mean_absolute_difference_in_changes_between_members_as_percent_of_their_mean_size": 17.8}, "vdW-DF2 against r²SCAN+rVV10": {"on_each_member's_sign": {"agree": 4, "disagree": 0}, "on_each_pair's_order": {"agree": 6, "disagree": 0}, "mean_difference": 1.52, "mean_absolute_difference_as_percent_of_the_mean_size": 42.0, "mean_absolute_difference_in_changes_between_members_as_percent_of_their_mean_size": 16.8}}}]}